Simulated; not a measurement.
{"series": "Adsorption of the dimethylaminosilanes on amorphous SiO₂ with 4.1 Si–CH₃ per nm²", "what_changes": "the number of amino groups", "about": "These values are gathered from the members' own records, and the series may have further members that aren't given here. A pair of members is compared in the methods that have both. The methods disagree on it if two put it in opposite orders, each by more than any stated margin, and it's otherwise too close to tell if one is within that margin. Signs are counted likewise. A percentage is null where the mean size is within the margin. Agreement between methods doesn't show that they're right.", "quantities": [{"quantity": "adsorption energy, in eV", "methods_and_checks": ["Plane-wave PAW DFT, with one adsorbate in a periodic slab's cell. A learned potential proposed the poses, r²SCAN+rVV10 relaxed the best, and the other functionals took its lowest structure, which they relaxed again on metals and left as it was elsewhere, so another form may be lower in them. Each value is for the lowest structure found in which the adsorbate stays whole, counted from the clean slab and the free adsorbate, and is negative for binding. A member that reacted in every start, or in effect in its lowest structure, is missing. Reactions weren't searched for and no barrier was calculated, so a member with no remark on a lower product may be only metastable too. Members can also differ in their cell, as each one's coverage shows, and unlike surfaces in their slab's thickness and in how fully they're ended."], "members": [{"member": "SiH4", "note": "0.7 per nm²; no bond to the surface, reaching below the outermost atoms; its class is unchecked against measurements", "r²SCAN+rVV10": -0.28, "rev-vdW-DF2": -0.3, "RPBE-D3": -0.31, "HSE06-D3": -0.4, "ωB97M-V": -0.34}, {"member": "SiH3(NMe2)", "note": "0.7 per nm²; no bond to the surface, reaching below the outermost atoms; its class is unchecked against measurements", "r²SCAN+rVV10": -0.5, "rev-vdW-DF2": -0.51, "RPBE-D3": -0.53, "HSE06-D3": -0.63, "ωB97M-V": -0.58}, {"member": "SiH(NMe2)3", "note": "0.7 per nm²; no bond to the surface, reaching below the outermost atoms; its class is unchecked against measurements", "r²SCAN+rVV10": -0.66, "rev-vdW-DF2": -0.62, "RPBE-D3": -0.71, "HSE06-D3": -0.77, "ωB97M-V": -0.75}], "agreement": {"margin": 0.05, "all methods": {"on_each_member's_sign": {"agree": 3, "disagree": 0}, "on_each_pair's_order": {"agree": 3, "disagree": 0}}, "rev-vdW-DF2 against r²SCAN+rVV10": {"on_each_member's_sign": {"agree": 3, "disagree": 0}, "on_each_pair's_order": {"agree": 3, "disagree": 0}, "mean_difference": 0.00333, "mean_absolute_difference_as_percent_of_the_mean_size": 4.9, "mean_absolute_difference_in_changes_between_members_as_percent_of_their_mean_size": 15.8}, "RPBE-D3 against r²SCAN+rVV10": {"on_each_member's_sign": {"agree": 3, "disagree": 0}, "on_each_pair's_order": {"agree": 3, "disagree": 0}, "mean_difference": -0.0367, "mean_absolute_difference_as_percent_of_the_mean_size": 7.6, "mean_absolute_difference_in_changes_between_members_as_percent_of_their_mean_size": 5.3}, "HSE06-D3 against r²SCAN+rVV10": {"on_each_member's_sign": {"agree": 3, "disagree": 0}, "on_each_pair's_order": {"agree": 3, "disagree": 0}, "mean_difference": -0.12, "mean_absolute_difference_as_percent_of_the_mean_size": 25.0, "mean_absolute_difference_in_changes_between_members_as_percent_of_their_mean_size": 5.3}, "ωB97M-V against r²SCAN+rVV10": {"on_each_member's_sign": {"agree": 3, "disagree": 0}, "on_each_pair's_order": {"agree": 3, "disagree": 0}, "mean_difference": -0.0767, "mean_absolute_difference_as_percent_of_the_mean_size": 16.0, "mean_absolute_difference_in_changes_between_members_as_percent_of_their_mean_size": 7.9}}}]}